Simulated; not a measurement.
{"formula": "RaLaMgRuO6", "space_group": "I-4", "property": "altermagnetism and spin splitting", "method": {"name": "r²SCAN", "program": "dft", "known_error": "Its classing of a given order agreed with a second analysis for all 137 antiferromagnets in our tests, so it is as sure as the calculated order and structure."}, "notes": ["The values leave out spin–orbit coupling.", "The remaining notes are on the crystal's structure and ground state.", "Nearly all the compounds of Ra from which the hull is built are copies of like elements' compounds, so a missing competing phase is likelier than usual.", "The magnetic orders were compared without spin–orbit coupling, which is strong on Ru, and can change which is lowest.", "r²SCAN can choose the wrong magnetic order, or give one to a crystal that really has none."], "caution": "The crystal's structure or ground state is in some doubt; see the notes after the results.", "structure": {"cell": {"a": 5.648, "c": 8.133}, "sites": [["Ra", "2a", 0, 0, 0], ["La", "2b", 0, 0, 0.5], ["Mg", "2c", 0, 0.5, 0.25], ["Ru", "2d", 0, 0.5, 0.75], ["O", "4f", 0, 0.5, 0.5084], ["O", "8g", 0.2017, 0.2176, 0.7312]], "relaxed_in": "r²SCAN", "starting_structure": "a guess, made by putting other elements into another crystal's structure, with its cell estimated from like compounds, by learned potentials and a fit to DFT's volumes"}, "values": {"is_altermagnet": false, "largest_spin_moment_within_a_sphere_μB": 1.53}, "ground_state": {"method": "r²SCAN", "program": "dft", "energy_above_hull_meV_per_atom": 48, "magnetic_order": "antiferromagnetic"}, "notes_on_the_results": {"notes": ["In the calculated order, spins are opposed in all of the Ru–Ru pairs at 5.65 Å and in half at 5.70 Å. The real crystal's pattern can be another.", "It isn't an altermagnet, since a translation takes one spin's atoms to the other's, which makes the two spins' bands the same at every k-point. None of the orders that were searched is one.", "The remaining notes are on the crystal's structure and ground state.", "Without a U, the gap in r²SCAN of a compound with moments on an open d shell can be several times too narrow."]}}